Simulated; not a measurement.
{"material": "Cmcm TaB(010) on Fm-3m RaF₂(111)", "family": "metals on semiconductors and insulators", "design": {"substrate": "RaF2", "film": "TaB", "fit": 1}, "method": "One abrupt interface between two stoichiometric slabs in vacuum, at 0 K, with the film strained to the substrate. Indices are on the axes of each space group's standard setting. Each crystal was relaxed beforehand in r²SCAN+rVV10 in VASP. The learned potential PET-MAD ranked its faces and endings, and with D3 chose the arrangement, and but for magnetic metals and some other magnets set the film's thinning and inner displacements and each slab's far face, which DFT holds as they are. r²SCAN+rVV10 in our DFT code (PAW, 480 eV, dipole correction) relaxed up to 6 Å on each side of the interface, and the same atoms of each slab alone, for up to three pairs of endings. The values are those of the pair whose joined cell has the lowest energy in that DFT, once their unlike far faces are allowed for. The joined cells have the same atoms, and what one far face costs more than another is taken from single points of the same method, on slabs as wide as one repeat of the ending, which have those far faces, as the potential relaxed them, under the same top. Band edges are those of the unstrained bulk crystals in HSE06, plus any spin–orbit shift, lined up by the atoms' potentials in each slab's middle, and followed to the interface along any field there. The spin–orbit shifts of RaF₂ are from r²SCAN in VASP.", "check_against_measurements": {"summary": "The barriers were compared with published measurements on 249 pairs, whatever face was measured and with a pair's two barriers related by its measured gap, and were 0.45 eV off for electrons and 0.53 for holes (root mean square), with the largest misses on wide gaps. Their differences between two substrates under one metal beat predicting none, though for electrons only narrowly without the gaps of over 5 eV, but those between two metals on one substrate didn't: they were 0.44 eV off against 0.38, though 70% of those measured at 0.2 eV or more had the right sign. The works were compared with those of 62 pairs, mostly from liquid drops on ceramics or glass and then raised by 28% (the median by which the solid metals' calculated surface energies exceed their liquids' measured surface tensions), and were 0.76 J/m² too high on average, most of all on nitrides, SiC and diamond, and their differences were worse than predicting none (1.04 against 0.54 J/m²). The dipole is unchecked. Where two metals' barriers were calculated to differ by 0.65 eV or more, the measured difference was typically a third of that, so a ranking of metals is the calculation's, and may not hold in real contacts. The 25 electron barriers that were calculated at 0.6 eV or less, with 1.5 eV or more for holes, were 0.5 eV too low on average. About a fifth of the library was added after this comparison: most of its magnets, ordered alloys and semimetals, every crystal of over 24 atoms, and those with Pr, Nd or a noble gas. Eleven electron barriers with those metals, seven of them Cr's, were then 0.77 eV off, or 0.43 without Cr on BN, which was 2.2 eV too low. Three more were stopped unfinished.", "properties": {"electron barrier": {"bar": "missed, with an error in a change of substrate of 0.63 eV, against a bar of 0.40 and 1.31 for predicting no change", "least_change_taken_as_resolved": "0.65 eV"}, "hole barrier": {"bar": "missed, with an error in a change of substrate of 0.80 eV, against a bar of 0.40 and 1.71 for predicting no change", "least_change_taken_as_resolved": "0.8 eV"}}, "failed": {"a barrier's change between two metals on one substrate": "an error of 0.44 eV, against a bar of 0.40 and 0.38 for predicting no change", "work of separation": "an error in a change of 1.04 J/m², against a bar of 0.45 and 0.54 for predicting no change"}}, "known_limit": "Against measurements of liquid metals on crystals with a gap, this method's works of separation did worse than predicting no change. They are those of ideal, clean faces, and can be many times the measured ones, above all on diamond, SiC and nitrides. Our DFT code often warns that a k-mesh, which is shifted off Γ, lacks the crystal's symmetry. For 107 bulk crystals with that warning, the HSE06 gaps were within 0.1 eV of VASP's. Its effect on the slabs is untested.", "warnings": ["Nothing tests how far the two crystals would react in time, or whether this interface could be grown. Other faces, endings or oxygen contents can give very different values."], "caution": "Some of these results are doubtful; see the notes after them.", "substrate": {"formula": "RaF2", "space_group": "Fm-3m", "lattice_lengths_A": [6.355, 6.355, 6.355], "face": "(111)", "cells_in_the_ending": 1, "outer_planes_before_relaxing": "F, Ra at 0.9 Å, F at 1.8 Å", "on_the_relaxed_bare_face": "each element's outermost atom lies at a depth of 0.0 Å for F and 0.8 Å for Ra", "hse06_gap_eV": 7.8, "r2scan_rvv10_gap_without_spin_orbit_coupling_eV": 6.5, "spin_orbit_coupling_included": true, "bare_ionisation_energy_eV": 8.53, "bare_electron_affinity_eV": 0.73}, "film": {"formula": "TaB", "space_group": "Cmcm", "lattice_lengths_A": [3.273, 8.664, 3.15], "face": "(010)", "cells_in_the_ending": 1, "outer_planes_before_relaxing": "B, Ta at 0.7 Å, Ta at 2.5 Å", "on_the_relaxed_bare_face": "each element's outermost atom lies at a depth of 0.0 Å for B and 0.4 Å for Ta", "note": "The lattice lengths are the unstrained crystal's, and the bare levels the strained film's.", "bare_work_function_eV": 4.94}, "fit": "5 cells of TaB(010) on 3 of RaF₂(111), with [101] along [10-1], in 52.5 Å² and 105 atoms; the film is strained by +3.6% and −1.8% in the plane and −0.1% along its normal", "values": {"electron_barrier_eV": 2.67, "hole_barrier_eV": 5.13, "work_of_separation_J_per_m2": 0.8, "shortest_distance_across_A": 2.04, "interface_dipole_eV": 1.54}, "standard_errors": {}, "definitions": {"electron_barrier_eV": "The substrate's conduction edge less the Fermi level.", "hole_barrier_eV": "The Fermi level less the substrate's valence edge.", "work_of_separation_J_per_m2": "The energy to part the interface into two relaxed slabs, with the film still strained.", "shortest_distance_across_A": "The shortest distance between an atom of the substrate and one of the film.", "interface_dipole_eV": "How far joining raises the film's levels against the substrate's, from where a common vacuum level puts them."}, "search": ["the learned potential PET-MAD, with D3's dispersion, relaxed 32 placings of 2 pairs of endings, and has a work of separation of 1.43 J/m² for this one", "RaF₂ ends, before relaxing and in one cell of its face, in F, Ra at 0.9 Å, F at 1.8 Å", "TaB ends, before relaxing and in one cell of its face, in B, Ta at 0.7 Å, Ta at 2.5 Å"], "other_endings": ["in the same DFT with TaB ending in Ta, B at 0.7 Å, B at 1.8 Å, Ta at 2.5 Å, which ranks 0.38 J/m² behind: electron barrier 1.00 eV, hole barrier 6.80 eV, dipole +2.53 eV and work of separation 1.18 J/m², with a bare work function of 4.26 eV for TaB and Ta–F nearest across (its joined cell's furthest atom, of F, moved 2.61 Å; less sure, for a rearranged joined cell)"], "bonding": "shortest distance across 2.04 Å (Ta–F, the film's atom first); contacts within 1.17 times their covalent radii and 0.7 Å of both atoms' shortest: Ta–F 3.8 per nm² at 2.04–2.05 Å, B–Ra 5.7 per nm² at 3.27–3.56 Å, Ta–Ra 3.8 per nm² at 3.69–3.70 Å", "structure": {"cell_A": [[4.494, 0.0, 0.0], [-2.247, 11.675, 0.0], [0.0, 0.0, 43.2]], "symbols": "F Ra F F Ra F F Ra F F Ra F F Ra F F Ra F F Ra F F Ra F F Ra F F Ra F F Ra F F Ra F F Ra F F Ra F F Ra F B Ta Ta B B Ta Ta B B Ta Ta B B Ta Ta B B Ta Ta B B Ta Ta B B Ta Ta B B Ta Ta B B Ta Ta B B Ta Ta B B Ta Ta B B Ta Ta B B Ta Ta B B Ta Ta B B Ta Ta B", "substrate_atoms": 45, "positions_from_the_learned_potential_A": [[2.24, 1.29, 6.58], [-0.01, 2.59, 7.34], [2.24, 11.67, 8.36], [0.0, 2.6, 10.11], [0.0, 0.0, 11.12], [2.25, 1.3, 12.04], [0.0, 0.0, 13.87], [2.25, 1.3, 14.79], [0.0, 2.59, 15.71], [2.25, 1.3, 17.54], [-0.0, 2.62, 18.58], [-0.01, 0.06, 19.3], [0.0, 2.42, 21.28], [2.23, 11.64, 22.27], [2.22, 1.38, 23.29], [-0.01, 5.18, 6.58], [2.23, 6.48, 7.34], [2.24, 3.89, 8.36], [2.25, 6.49, 10.11], [2.25, 3.89, 11.12], [-0.0, 5.19, 12.04], [2.25, 3.89, 13.87], [0.0, 5.19, 14.79], [2.25, 6.49, 15.71], [0.0, 5.19, 17.54], [2.25, 6.48, 18.67], [2.24, 3.83, 19.29], [2.24, 6.54, 21.55], [2.25, 3.97, 22.18], [-0.01, 5.13, 20.96], [2.24, 9.07, 6.58], [-0.01, 10.37, 7.34], [-0.01, 7.78, 8.36], [0.0, 10.38, 10.11], [0.0, 7.78, 11.12], [2.25, 9.08, 12.04], [0.0, 7.78, 13.87], [2.25, 9.08, 14.79], [0.0, 10.38, 15.71], [2.25, 9.08, 17.54], [-0.0, 10.37, 18.62], [-0.0, 7.77, 19.27], [-0.02, 10.64, 21.29], [0.0, 7.87, 22.14], [2.23, 9.11, 20.92], [2.22, 10.73, 36.62], [-0.03, 10.73, 36.25], [2.22, 10.73, 34.34], [-0.03, 10.73, 33.68], [-1.15, 9.56, 32.57], [1.1, 9.56, 31.87], [-1.15, 9.56, 30.06], [1.1, 9.56, 29.36], [2.22, 10.73, 28.25], [-0.02, 10.73, 27.59], [2.22, 10.72, 25.76], [-0.03, 10.67, 25.24], [-0.02, 3.72, 36.62], [2.22, 3.72, 36.25], [-0.03, 3.72, 34.34], [2.22, 3.72, 33.68], [1.1, 2.55, 32.57], [3.34, 2.55, 31.87], [1.09, 2.55, 30.06], [3.34, 2.55, 29.36], [-0.03, 3.72, 28.24], [2.21, 3.71, 27.58], [-0.03, 3.72, 25.73], [2.22, 3.75, 25.27], [2.22, 1.39, 36.62], [-0.03, 1.39, 36.25], [2.22, 1.39, 34.34], [-0.03, 1.39, 33.68], [3.34, 0.22, 32.57], [1.1, 0.22, 31.87], [3.35, 0.22, 30.06], [1.1, 0.22, 29.36], [2.22, 1.39, 28.27], [-0.03, 1.38, 27.59], [2.22, 1.38, 25.4], [-0.03, 1.38, 25.31], [-0.02, 8.39, 36.62], [2.22, 8.39, 36.25], [-0.03, 8.39, 34.34], [2.22, 8.39, 33.68], [1.1, 7.22, 32.57], [-1.15, 7.22, 31.87], [1.1, 7.22, 30.06], [-1.15, 7.22, 29.36], [-0.03, 8.39, 28.26], [2.22, 8.39, 27.59], [-0.03, 8.38, 25.74], [2.22, 8.4, 25.24], [2.22, 6.06, 36.62], [-0.03, 6.06, 36.25], [2.22, 6.06, 34.34], [-0.03, 6.06, 33.68], [3.34, 4.89, 32.57], [1.1, 4.89, 31.87], [3.34, 4.88, 30.06], [1.09, 4.88, 29.36], [2.22, 6.05, 28.25], [-0.03, 6.05, 27.58], [2.22, 6.07, 25.7], [-0.03, 6.04, 25.21]], "relaxed_positions_A": [[2.24, 1.29, 6.58], [-0.01, 2.59, 7.34], [2.24, 11.67, 8.36], [0.0, 2.6, 10.11], [0.0, 0.0, 11.12], [2.25, 1.3, 12.04], [0.0, 0.0, 13.87], [2.25, 1.3, 14.79], [0.0, 2.59, 15.71], [2.25, 1.3, 17.54], [-0.0, 2.6, 18.43], [-0.0, 0.02, 19.38], [-0.0, 2.42, 21.23], [2.24, 11.56, 22.06], [2.24, 1.43, 23.12], [-0.01, 5.18, 6.58], [2.23, 6.48, 7.34], [2.24, 3.89, 8.36], [2.25, 6.49, 10.11], [2.25, 3.89, 11.12], [0.0, 5.19, 12.04], [2.25, 3.89, 13.87], [0.0, 5.19, 14.79], [2.25, 6.49, 15.71], [0.0, 5.19, 17.54], [2.25, 6.51, 18.46], [2.25, 3.88, 19.26], [2.24, 6.3, 23.13], [2.24, 3.89, 21.9], [-0.01, 5.34, 21.15], [2.24, 9.07, 6.58], [-0.01, 10.37, 7.34], [-0.01, 7.78, 8.36], [0.0, 10.38, 10.11], [0.0, 7.78, 11.12], [2.25, 9.08, 12.04], [0.0, 7.78, 13.87], [2.25, 9.08, 14.79], [0.0, 10.38, 15.71], [2.25, 9.08, 17.54], [0.0, 10.35, 18.5], [-0.0, 7.75, 19.31], [-0.0, 10.54, 21.27], [-0.0, 7.82, 22.05], [2.24, 8.77, 21.14], [2.24, 10.87, 36.55], [-0.0, 10.87, 36.18], [2.24, 10.87, 34.28], [-0.0, 10.87, 33.61], [-1.13, 9.7, 32.51], [1.12, 9.7, 31.8], [-1.13, 9.7, 30.0], [1.12, 9.7, 29.29], [2.24, 10.87, 28.15], [-0.01, 10.86, 27.51], [2.24, 10.88, 25.68], [-0.01, 10.85, 25.16], [-0.0, 3.86, 36.55], [2.24, 3.86, 36.18], [-0.0, 3.86, 34.28], [2.24, 3.86, 33.61], [1.12, 2.7, 32.51], [3.37, 2.7, 31.8], [1.11, 2.71, 30.0], [3.36, 2.69, 29.28], [-0.0, 3.86, 28.12], [2.24, 3.86, 27.48], [-0.01, 3.86, 25.64], [2.24, 3.86, 25.16], [2.24, 1.53, 36.55], [-0.0, 1.53, 36.18], [2.24, 1.53, 34.28], [-0.0, 1.53, 33.61], [3.37, 0.36, 32.51], [1.12, 0.36, 31.8], [3.37, 0.37, 30.01], [1.13, 0.38, 29.29], [2.24, 1.54, 28.21], [-0.01, 1.52, 27.5], [2.24, 1.51, 25.15], [-0.01, 1.53, 25.21], [-0.0, 8.53, 36.55], [2.24, 8.53, 36.18], [-0.0, 8.53, 34.28], [2.24, 8.53, 33.61], [1.12, 7.37, 32.51], [-1.13, 7.37, 31.8], [1.11, 7.36, 30.01], [-1.14, 7.35, 29.29], [-0.0, 8.54, 28.15], [2.25, 8.54, 27.51], [-0.0, 8.52, 25.68], [2.24, 8.56, 25.16], [2.24, 6.2, 36.55], [-0.0, 6.2, 36.18], [2.24, 6.2, 34.28], [-0.0, 6.2, 33.61], [3.37, 5.03, 32.51], [1.12, 5.03, 31.8], [3.37, 5.02, 30.0], [1.13, 5.04, 29.28], [2.24, 6.19, 28.19], [-0.0, 6.21, 27.5], [2.25, 6.22, 25.18], [-0.0, 6.2, 25.22]], "largest_force_eV_per_A": 0.045}, "notes_on_the_results": {"warnings": ["The joined cell has rearranged, moving an atom of F in RaF₂ by 1.9 Å, and another search could end elsewhere.", "The comparison with measurements ranked the pairs of endings by their works of separation less the learned potential's costs of cutting their faces, and wasn't repeated with this ranking."]}, "run_times": ["structure search with the learned potential PET-MAD and D3 (105 atoms): 148 s on 16 vCPUs (Intel Xeon).", "r²SCAN+rVV10 potentials and edges of a bulk crystal in our DFT code (3 atoms): 5 s on 16 vCPUs (AMD EPYC).", "HSE06 band edges of a bulk crystal in our DFT code (3 atoms): 33 s on 16 vCPUs (AMD EPYC).", "r²SCAN+rVV10 relaxation of a slab in our DFT code, 4 runs (45 to 105 atoms): 177 to 3,834 s each on 16 vCPUs (AMD EPYC, Intel Xeon).", "r²SCAN+rVV10 single point of a slab in our DFT code, 3 runs (45 to 105 atoms): 132 to 2,742 s each on 16 vCPUs (AMD EPYC, Intel Xeon).", "r²SCAN+rVV10 relaxation of a slab in our DFT code, 2 runs (60 atoms): 48 to 75 s each on 16 vCPUs (AMD EPYC).", "r²SCAN+rVV10 single point of a slab in our DFT code, 2 runs (60 atoms): 46 to 47 s each on 16 vCPUs (AMD EPYC, Intel Xeon).", "r²SCAN+rVV10 single points of two or three slabs that differ in their far faces, for the ranking, in our DFT code (12 to 16 atoms): 48 s on 16 vCPUs (Intel Xeon).", "HSE06 band edges of RaF₂, at listed points and over the zone, in our DFT code (3 atoms): 7 s on 16 vCPUs (Intel Xeon)."]}